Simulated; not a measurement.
{"formula": "HfNb3(PO4)6", "space_group": "R3", "property": "lattice thermal conductivity", "of": {"temperature_K": 300}, "method": {"name": "harmonic phonons by finite displacements in r²SCAN", "program": "Our DFT code for the forces and phonopy 4.13 for the interpolation, with our own scripts for the force constants and sums", "known_error": "In our tests of r²SCAN, 11 of 136 crystals with a measured structure had an imaginary mode, and in 7 crystals whose lowest mode was at 20i to 73i cm⁻¹, VASP's lay within 9 cm⁻¹ of it."}, "notes": ["Wavevectors q are in the reciprocal axes of the conventional cell.", "The values leave out spin–orbit coupling.", "The remaining notes are on the crystal's structure and ground state.", "r²SCAN can choose the wrong magnetic order, or give one to a crystal that really has none."], "caution": "Some of these results are doubtful; see the notes after them.", "structure": {"cell": {"a": 8.774, "c": 22.265}, "sites": [["Hf", "3a", 0, 0, -0.0001], ["Nb", "3a", 0, 0, 0.2179], ["Nb", "3a", 0, 0, 0.5012], ["Nb", "3a", 0, 0, 0.718], ["P", "9b", 0.0495, 0.3839, 0.776], ["P", "9b", 0.0546, 0.6725, 0.2767], ["O", "9b", 0.0097, 0.8231, 0.5539], ["O", "9b", 0.0253, 0.8305, 0.2674], ["O", "9b", 0.0419, 0.207, 0.0549], ["O", "9b", 0.0408, 0.207, 0.7683], ["O", "9b", 0.1555, 0.472, 0.1196], ["O", "9b", 0.161, 0.7059, 0.6165], ["O", "9b", 0.161, 0.4747, 0.8322], ["O", "9b", 0.1688, 0.7092, 0.3323]], "relaxed_in": "r²SCAN", "starting_structure": "a guess, made by putting other elements into another crystal's structure, and relaxing or resizing it with learned potentials"}, "values": {"conductivity_W_per_m_K": null}, "ground_state": {"method": "r²SCAN", "program": "our DFT code", "energy_above_hull_meV_per_atom": 0, "magnetic_order": "ferromagnetic"}, "notes_on_the_results": {"notes": ["No conductivity was calculated, since the Boltzmann equation needs every phonon to be real.", "With so small a gap the electrons are smeared by 0.15 eV, as a metal's are, which can put some of them across it.", "There are imaginary modes at 4 of the 4 wavevectors that were calculated. The lowest calculated mode is 166i cm⁻¹ at q = (1/2, 0, 1/2). It has 89% of its kinetic energy on O. O moves furthest. So the crystal would distort at 0 K, unless zero-point motion prevents it. Heat can make such a structure stable, which harmonic phonons can't show.", "The remaining notes are on the crystal's structure and ground state.", "Without a U, the gap in r²SCAN of a compound with moments on an open d shell can be several times too narrow."]}, "run_times": {"this_property": ["Our DFT code, r²SCAN single point, 307 runs (spin-polarised): from 70 s (34 atoms, 128 k-points) to 11 min (68 atoms, 64 k-points) on 16 vCPUs, summing to 21 h.", "phonopy, phonon spectrum and thermal properties from given force constants (34 atoms): 6 s on 4 vCPUs (AMD EPYC).", "phonopy, phonon density of states from given force constants (34 atoms): 2 s on 4 vCPUs (AMD EPYC).", "Together these used 340 vCPU-hours."]}}